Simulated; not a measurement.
{"series": "Single impacts of Ar at 50 eV on α-cristobalite SiO₂(101) with 4.9 single silanols per nm², along the normal", "what_changes": "the aim", "about": "These values are gathered from the members' own records, and the series may have further members that aren't given here. A pair of members is compared in the methods that have both. The methods disagree on it if two put it in opposite orders, each by more than any stated margin, and it's otherwise too close to tell if one is within that margin. Signs are counted likewise. A percentage is null where the mean size is within the margin. Agreement between methods doesn't show that they're right.", "quantities": [{"quantity": "the share of its energy that the projectile takes away, in %", "methods_and_checks": ["Each value is from one trajectory of a neutral atom into a slab at rest, by Born–Oppenheimer dynamics in VASP in the functional that is named. It hasn't been checked against measurements. The periodic cells are small, which can change what leaves and the damage. Such cells were tested against much larger ones with Ar, on a learned potential. Where either cell lost an atom off its top, both lost as many in about 70%. The counts of broken bonds differed by 28% of their mean. Bonds are judged by distance."], "members": [{"member": "a point 0.1 Å from the highest Si atom", "note": "In r²SCAN: The Ar is reflected, and keeps 4.30 eV (8.6% of its energy). Nothing else leaves within 304 fs. Once relaxed, atoms of the slab that have moved by over 1 Å: 2 Si, 8 O and 7 H (the deepest began 2.9 Å beneath the host's top). The furthest move is 6.27 Å. Bonds between its remaining atoms that are broken: 3 Si–O. New ones: 4 Si–O (1.61 to 1.82 Å). Its own record lists a doubt.", "r²SCAN": 8.6}, {"member": "point 1 of an evenly scattered sequence", "note": "In r²SCAN: The Ar is still trapped at the end, and once relaxed lies 3.4 Å beneath the host's top, 2.60 Å from the nearest O. Nothing leaves within 273 fs. Once relaxed, atoms of the slab that have moved by over 1 Å: 10 O and 5 H (the deepest began 2.6 Å beneath the host's top), of which 1 took a like atom's place (1 with no change of bonds, as when a group turns). The furthest move is 5.00 Å. Bonds between its remaining atoms that are broken: 1 Si–O. New ones: 1 Si–O (1.71 Å). Its own record lists a doubt.", "r²SCAN": 0.0}]}, {"quantity": "the projectile's greatest depth beneath the host's highest atom, in Å", "methods_and_checks": ["Each value is from one trajectory of a neutral atom into a slab at rest, by Born–Oppenheimer dynamics in VASP in the functional that is named. It hasn't been checked against measurements."], "members": [{"member": "a point 0.1 Å from the highest Si atom", "note": "Its own record lists a doubt.", "r²SCAN": 0.44}, {"member": "point 1 of an evenly scattered sequence", "note": "Its own record lists a doubt.", "r²SCAN": 4.97}]}, {"quantity": "the greatest kinetic energy of any of the slab's atoms, in eV", "methods_and_checks": ["Each value is from one trajectory of a neutral atom into a slab at rest, by Born–Oppenheimer dynamics in VASP in the functional that is named. It hasn't been checked against measurements."], "members": [{"member": "a point 0.1 Å from the highest Si atom", "note": "Its own record lists a doubt.", "r²SCAN": 17.11}, {"member": "point 1 of an evenly scattered sequence", "note": "Its own record lists a doubt.", "r²SCAN": 8.35}]}, {"quantity": "the potential energy at the step with the greatest force on the projectile, in eV", "methods_and_checks": ["Single points in VASP on structures from one r²SCAN trajectory for each member, counted from the slab at rest and the projectile far away. All the methods share those structures, and what an impact leaves is partly chance, so their agreement doesn't make a jump between members a trend. No such energy has been checked against a measurement."], "members": [{"member": "a point 0.1 Å from the highest Si atom", "note": "Its own record lists a doubt.", "r²SCAN": 16.5, "r²SCAN+rVV10": 16.31, "PBEsol": 15.71, "RPBE": 17.19}, {"member": "point 1 of an evenly scattered sequence", "note": "Its own record lists a doubt.", "r²SCAN": 27.18, "r²SCAN+rVV10": 26.82, "PBEsol": 25.23, "RPBE": 27.29}], "agreement": {"margin": 0.2, "all methods": {"on_each_member's_sign": {"agree": 2, "disagree": 0}, "on_each_pair's_order": {"agree": 1, "disagree": 0}}, "r²SCAN+rVV10 against r²SCAN": {"on_each_member's_sign": {"agree": 2, "disagree": 0}, "on_each_pair's_order": {"agree": 1, "disagree": 0}, "mean_difference": -0.275, "mean_absolute_difference_as_percent_of_the_mean_size": 1.3, "mean_absolute_difference_in_changes_between_members_as_percent_of_their_mean_size": 1.6}, "PBEsol against r²SCAN": {"on_each_member's_sign": {"agree": 2, "disagree": 0}, "on_each_pair's_order": {"agree": 1, "disagree": 0}, "mean_difference": -1.37, "mean_absolute_difference_as_percent_of_the_mean_size": 6.3, "mean_absolute_difference_in_changes_between_members_as_percent_of_their_mean_size": 10.9}, "RPBE against r²SCAN": {"on_each_member's_sign": {"agree": 2, "disagree": 0}, "on_each_pair's_order": {"agree": 1, "disagree": 0}, "mean_difference": 0.4, "mean_absolute_difference_as_percent_of_the_mean_size": 1.8, "mean_absolute_difference_in_changes_between_members_as_percent_of_their_mean_size": 5.4}}}, {"quantity": "the lasting energy of the relaxed slab and of all that left it, in eV", "methods_and_checks": ["Single points in VASP on structures from one r²SCAN trajectory for each member, counted from the slab at rest and the projectile far away. All the methods share those structures, and what an impact leaves is partly chance, so their agreement doesn't make a jump between members a trend. No such energy has been checked against a measurement. The periodic cells are small, which can change what leaves and the damage. Such cells were tested against much larger ones with Ar, on a learned potential. Where either cell lost an atom off its top, both lost as many in about 70%. The counts of broken bonds differed by 28% of their mean. Bonds are judged by distance."], "members": [{"member": "a point 0.1 Å from the highest Si atom", "note": "Its own record lists a doubt.", "r²SCAN": 6.98, "r²SCAN+rVV10": 6.84, "PBEsol": 6.56, "RPBE": 7.53}, {"member": "point 1 of an evenly scattered sequence", "note": "Its own record lists a doubt.", "r²SCAN": 6.67, "r²SCAN+rVV10": 6.52, "PBEsol": 6.25, "RPBE": 7.42}], "agreement": {"margin": 0.3, "all methods": {"on_each_member's_sign": {"agree": 2, "disagree": 0}, "on_each_pair's_order": {"agree": 0, "disagree": 0, "too_close_to_tell": 1}}, "r²SCAN+rVV10 against r²SCAN": {"on_each_member's_sign": {"agree": 2, "disagree": 0}, "on_each_pair's_order": {"agree": 1, "disagree": 0}, "mean_difference": -0.145, "mean_absolute_difference_as_percent_of_the_mean_size": 2.1, "mean_absolute_difference_in_changes_between_members_as_percent_of_their_mean_size": 3.2}, "PBEsol against r²SCAN": {"on_each_member's_sign": {"agree": 2, "disagree": 0}, "on_each_pair's_order": {"agree": 1, "disagree": 0}, "mean_difference": -0.42, "mean_absolute_difference_as_percent_of_the_mean_size": 6.2, "mean_absolute_difference_in_changes_between_members_as_percent_of_their_mean_size": 0.0}, "RPBE against r²SCAN": {"on_each_member's_sign": {"agree": 2, "disagree": 0}, "on_each_pair's_order": {"agree": 0, "disagree": 0, "too_close_to_tell": 1}, "mean_difference": 0.65, "mean_absolute_difference_as_percent_of_the_mean_size": 9.5, "mean_absolute_difference_in_changes_between_members_as_percent_of_their_mean_size": 64.5}}}]}